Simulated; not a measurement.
{"property": "local vibrational modes of a defect", "host": "4H-SiC", "formula": "SiC", "defect": "Cl on a site of C paired with vanadium (V, which isn't a vacancy) on a site of Si", "symbol": "Cl_C–V_Si", "charge": "-1", "space_group_of_the_host": "P6_3mc", "series": ["Local modes of Cl on a site of C paired with another defect, in 4H-SiC", "Local modes of Cl_C–V_Si in 4H-SiC, by charge", "Local modes of Cl_C–V_Si(-1) across hosts"], "method": "Every value is calculated by DFT, and not measured, in the plane-wave PAW program VASP 6.6.1, and is in the meta-GGA r²SCAN unless it's under another method's name. The cell has 96 sites, on the lattice of r²SCAN in our DFT code, with one mean-value k-point, a cutoff of 500 eV and the PAW files C_GW_new, Cl_GW, Si and V_sv_GW. Its charge has a uniform background, and its forces no correction for that. Each run began with a rough one in PBEsol, from neutral atoms, whose mismatch in charge can set off a BRMIX warning there. The form and spin that it starts from were the lowest at this charge in HSE06, in a search of many sites, shapes and spins in our DFT code, on an earlier build, in which this charge is stable for some Fermi levels. That leaves out states whose carrier spreads into the host's bands. Such a search misses a lower form in about 4% of cases. r²SCAN relaxed that start, and moved the light atom (Cl#1) by ±0.02 Å along three axes. The other force constants began as the perfect supercell's in r²SCAN, with guessed springs for new bonds. Those that a local mode needs were then calculated, by further moves along it, until at least 95% of it lay along calculated moves. That analysis is by our own code. To compare methods, the screened hybrid HSE06 and the GGAs PBEsol and RPBE were each set to relax the defect in that cell, and to move one light atom there along its stiffest axis. As a check, r²SCAN did the same in a larger cell, of 160 sites. All keep that one lattice. Each method's own would change its values. There is no dispersion term, spin–orbit coupling, temperature or zero-point expansion of the lattice.", "lab_check": "For modes of heavier atoms, r²SCAN passed a check against 45 measured lines in semiconductors, with none in an oxide. It found no mode for one. Its harmonic values of the rest were 2.0% off on average and 9% at worst, and its changes between defects in one host were 8% off, with the right sign in 269 of the 270 that were over 3%. HSE06 was about 2% off, and PBEsol and RPBE 3 to 4% too low. Over both H and heavier atoms, 45 isotope shifts were 4.6% off. Most of the measured lines were read in abstracts, reviews and tables, and no mode in a gap of the host's bands was among them.", "known_error": "In 95 defects in oxides, nitrides and other crystals with wide gaps, a cell of about twice this size changed local modes by 0.5% on average and 2.6% at most, but for one that relaxed otherwise. A 2×2×2 k-mesh changed those of about 120 defects by 0.2% on average and 3% at most. Harder PAW files at 950 eV changed 115 defects' modes by 0.5% on average and 7% at most. Moving every atom changed three defects' by at most 0.2%. A mode near a band's edge can count as local in one cell and not in another, and one can be missed if it's weakly localised, above all in a gap, or if it lies mostly on a displaced neighbour. Under 1,000 cm⁻¹ HSE06's values, which come from its forces, are now and then rough. ", "definitions": "A local mode here lies outside the perfect crystal's phonon bands (over 1% above their top, or in a gap and 2.5% clear of them), and has at least 30% of its kinetic energy on the light atoms and their neighbours. The defect's other atoms may have modes of their own, which are given apart, and only where they were calculated and lie over 2% above the bands. The point group is that of the atoms within about 3 Å of the defect, to 0.05 Å. Modes that it makes degenerate are given as one, at their mean, since the cell's shape and its k-points can split them, and can lower the point group too. Wavenumbers are harmonic unless they're called anharmonic, and are for each element's commonest isotope. Whether a mode shows in infrared absorption or Raman scattering isn't calculated. A light atom's force constants and own wavenumbers are with every other atom held, along its three principal axes, and aren't lines of a spectrum. Its quartiles are those of the wavenumbers among which its kinetic energy along that axis is shared once all atoms move. Inside the host's bands these are rough, since they rest mostly on the perfect crystal's force constants, and are no sharp lines. A small v is a vacancy.", "notes": ["PBEsol has no values, as by our test it relaxed to another structure, or put the unpaired electrons elsewhere."], "structure_in_r²SCAN": {"shape": "One Cl lies on a 4-fold site of C, with 3 Si at 2.22 to 2.58 Å and 1 V at 2.31 Å. One V lies 0.41 Å from a 4-fold site of Si, with 3 C at 1.98 Å and 1 Cl at 2.31 Å. Those two atoms are 2.31 Å apart. Of the host's other atoms, these have drawn together: Si–Si from 3.08 to 2.52 Å, Si–Si from 3.08 to 2.52 Å and Si–Si from 3.08 to 2.52 Å.", "point_group": "Cs", "atoms_Å": {"Cl#1": "0.000 0.000 0.000", "Si#2": "-1.811 -1.052 0.722", "Si#3": "1.818 -1.046 0.721", "V#4": "0.005 0.004 -2.312", "Si#5": "0.007 2.434 0.848"}, "largest_force_left_eV/Å": 0.009}, "electrons_in_r²SCAN": {"net_spin_μB": 3, "moments_in_the_atoms'_spheres_μB": {"V#4": 1.84}, "least_gap_within_one_spin_at_the_k_point_eV": 0.79, "energies_of_other_net_spins_above_it_unrelaxed_eV": {"1 μB": 0.24, "5 μB": 0.86}}, "top_of_the_host's_phonon_bands_in_r²SCAN": "956 cm⁻¹, from the force constants of a perfect cell of 160 sites. Those lack the long-range field of the longest longitudinal optical waves, which may lie higher, or in a gap. Without that field a gap among the optical bands can also close, and a mode in it then isn't listed.", "local_modes": "In r²SCAN none was found about Cl#1, whose motion is shared among the host's own modes, or only weakly localised.", "light_atoms_in_r²SCAN": [{"atom": "Cl#1", "neighbours_Å": {"Si#2": 2.215, "Si#3": 2.218, "V#4": 2.312, "Si#5": 2.577}, "principal_axes": [{"axis": "-0.02 0.47 -0.88", "force_constant_eV/Å²": 12.3, "own_wavenumber_cm⁻¹": 309, "quartiles_cm⁻¹": [200, 300, 360]}, {"axis": "1.00 0.03 -0.01", "force_constant_eV/Å²": 11.6, "own_wavenumber_cm⁻¹": 300, "quartiles_cm⁻¹": [240, 280, 340]}, {"axis": "0.03 -0.88 -0.47", "force_constant_eV/Å²": 8.26, "own_wavenumber_cm⁻¹": 253, "quartiles_cm⁻¹": [190, 250, 270]}]}], "own_wavenumber_of_Cl#1_along_its_stiffest_axis": {"by_method_cm⁻¹": {"r²SCAN": 309, "HSE06": 309, "RPBE": 293, "r²SCAN in the larger cell": 315}, "methods'_range_as_%_of_their_mean": 5.2}, "bonds_by_method_Å": {"mean from Cl#1 to Si#2 and Si#3": {"r²SCAN": 2.217, "HSE06": 2.208, "RPBE": 2.262, "r²SCAN in the larger cell": 2.199}}, "host_crystal": {"primitive_cell_Å": ["3.0779 0.0000 0.0000", "-1.5390 2.6655 0.0000", "0.0000 0.0000 10.0772"], "supercell_matrices": {"96 sites": [[4, 2, 0], [-2, 2, 0], [1, 2, 1]]}}, "run_times": ["r²SCAN relaxation, force constants and local modes, in VASP, in the small cell (96 atoms): 1,142 s on 16 vCPUs (AMD EPYC).", "HSE06 relaxation and displacements, in VASP, in the small cell (96 atoms): 4,756 s on 32 vCPUs (AMD EPYC).", "PBEsol relaxation and displacements, in VASP, in the small cell (96 atoms): 904 s on 16 vCPUs (Intel Xeon).", "RPBE relaxation and displacements, in VASP, in the small cell (96 atoms): 733 s on 16 vCPUs (AMD EPYC).", "r²SCAN relaxation and displacements, in VASP, in the main cell (160 atoms): 3,420 s on 16 vCPUs (AMD EPYC).", "r²SCAN single point at another spin, in VASP, in the small cell, 2 runs (96 atoms): 175 to 230 s each on 16 vCPUs (AMD EPYC, Intel Xeon)."]}